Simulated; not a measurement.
{"series": "Guests on sites of Sc at the antiphase boundary on (1 1 1), with a shift of 1/2[1 -1 0] in L1₂ Al3Sc", "what_changes": "the guest", "about": "These values are gathered from the members' own records, and the series may have further members that aren't given here. A pair of members is compared in the methods that have both. The methods disagree on it if two put it in opposite orders, each by more than any stated margin, and it's otherwise too close to tell if one is within that margin. Signs are counted likewise. A percentage is null where the mean size is within the margin. Agreement between methods doesn't show that they're right.", "quantities": [{"quantity": "the segregation energy on the site nearest the fault's middle, in eV", "methods_and_checks": ["Each energy is against a site far from the fault, and is negative where the fault binds the guest. r²SCAN relaxed a member in VASP 6.6.1, with plane waves and PAW, and any other functional is a single point on that structure, scaled to its own volume but for HSE06 and TASK. These segregation energies haven't been checked against measurements. Any checks and tests that are quoted were made in another program, our DFT code, on like cells. On six nonmagnetic solutes in metals, the two programs' segregation energies differed on average by 0.005 eV (6%) in r²SCAN, and 0.006 (9%) in PBEsol and RPBE."], "members": [{"member": "a vacancy of Sc", "r2SCAN": 0.003, "PBEsol": 0.028, "RPBE": 0.072}, {"member": "Mg on a site of Sc", "note": "The two farthest sites differ by 0.038 eV, or 8% of the largest energy near the fault, so the reference is that uncertain.", "r2SCAN": -0.501, "PBEsol": -0.485, "RPBE": -0.429}, {"member": "Al on a site of Sc", "note": "The two farthest sites differ by 0.049 eV, or 6% of the largest energy near the fault, so the reference is that uncertain.", "r2SCAN": -0.821, "PBEsol": -0.735, "RPBE": -0.65}, {"member": "Si on a site of Sc", "note": "The two farthest sites differ by 0.093 eV, or 9% of the largest energy near the fault, so the reference is that uncertain.", "r2SCAN": -1.03, "PBEsol": -0.936, "RPBE": -0.844}, {"member": "Ni on a site of Sc", "note": "The two farthest sites differ by 0.066 eV, or 12% of the largest energy near the fault, so the reference is that uncertain. The guest lies 0.78 Å off its site at the reference, and not every direction was tried at each site. ", "r2SCAN": -0.562, "PBEsol": -0.507, "RPBE": -0.427}, {"member": "Cu on a site of Sc", "note": "The two farthest sites differ by 0.080 eV, or 11% of the largest energy near the fault, so the reference is that uncertain. The guest lies 0.49 Å off its site at the reference, and not every direction was tried at each site. ", "r2SCAN": -0.705, "PBEsol": -0.642, "RPBE": -0.565}, {"member": "Ga on a site of Sc", "note": "The two farthest sites differ by 0.038 eV, or 5% of the largest energy near the fault, so the reference is that uncertain.", "r2SCAN": -0.811, "PBEsol": -0.707, "RPBE": -0.621}, {"member": "Ge on a site of Sc", "note": "The two farthest sites differ by 0.092 eV, or 9% of the largest energy near the fault, so the reference is that uncertain.", "r2SCAN": -1.06, "PBEsol": -0.958, "RPBE": -0.866}, {"member": "Nb on a site of Sc", "note": "The two farthest sites differ by 0.038 eV, or 9% of the largest energy near the fault, so the reference is that uncertain.", "r2SCAN": -0.419, "PBEsol": -0.402, "RPBE": -0.382}, {"member": "Mo on a site of Sc", "note": "The two farthest sites differ by 0.058 eV, or 7% of the largest energy near the fault, so the reference is that uncertain.", "r2SCAN": -0.811, "PBEsol": -0.762, "RPBE": -0.72}, {"member": "Ru on a site of Sc", "note": "The two farthest sites differ by 0.129 eV, or 13% of the largest energy near the fault, so the reference is that uncertain. The guest lies 0.48 Å off its site at the reference, and not every direction was tried at each site. ", "r2SCAN": -1.0, "PBEsol": -0.922, "RPBE": -0.808}, {"member": "Pd on a site of Sc", "note": "The two farthest sites differ by 0.080 eV, or 11% of the largest energy near the fault, so the reference is that uncertain. The guest lies 0.62 Å off its site at the reference, and not every direction was tried at each site. ", "r2SCAN": -0.72, "PBEsol": -0.66, "RPBE": -0.559}, {"member": "Ta on a site of Sc", "note": "The two farthest sites differ by 0.046 eV, or 9% of the largest energy near the fault, so the reference is that uncertain.", "r2SCAN": -0.492, "PBEsol": -0.467, "RPBE": -0.443}, {"member": "W on a site of Sc", "note": "The two farthest sites differ by 0.069 eV, or 8% of the largest energy near the fault, so the reference is that uncertain.", "r2SCAN": -0.89, "PBEsol": -0.829, "RPBE": -0.786}], "agreement": {"margin": 0.01, "all methods": {"on_each_member's_sign": {"agree": 13, "disagree": 0, "too_close_to_tell": 1}, "on_each_pair's_order": {"agree": 84, "disagree": 2, "too_close_to_tell": 5}}, "PBEsol against r2SCAN": {"on_each_member's_sign": {"agree": 13, "disagree": 0, "too_close_to_tell": 1}, "on_each_pair's_order": {"agree": 87, "disagree": 0, "too_close_to_tell": 4}, "mean_difference": 0.0596, "mean_absolute_difference_as_percent_of_the_mean_size": 8.5, "mean_absolute_difference_in_changes_between_members_as_percent_of_their_mean_size": 11.2}, "RPBE against r2SCAN": {"on_each_member's_sign": {"agree": 13, "disagree": 0, "too_close_to_tell": 1}, "on_each_pair's_order": {"agree": 84, "disagree": 1, "too_close_to_tell": 6}, "mean_difference": 0.128, "mean_absolute_difference_as_percent_of_the_mean_size": 18.2, "mean_absolute_difference_in_changes_between_members_as_percent_of_their_mean_size": 20.6}}}, {"quantity": "the segregation energy on the next site, 3.5 Å from the fault's middle, in eV", "methods_and_checks": ["Each energy is against a site far from the fault, and is negative where the fault binds the guest. r²SCAN relaxed a member in VASP 6.6.1, with plane waves and PAW, and any other functional is a single point on that structure, scaled to its own volume but for HSE06 and TASK. These segregation energies haven't been checked against measurements. Any checks and tests that are quoted were made in another program, our DFT code, on like cells. On six nonmagnetic solutes in metals, the two programs' segregation energies differed on average by 0.005 eV (6%) in r²SCAN, and 0.006 (9%) in PBEsol and RPBE."], "members": [{"member": "a vacancy of Sc", "r2SCAN": 0.047, "PBEsol": 0.024, "RPBE": 0.042}, {"member": "Mg on a site of Sc", "note": "The two farthest sites differ by 0.038 eV, or 8% of the largest energy near the fault, so the reference is that uncertain.", "r2SCAN": -0.158, "PBEsol": -0.174, "RPBE": -0.157}, {"member": "Al on a site of Sc", "note": "The two farthest sites differ by 0.049 eV, or 6% of the largest energy near the fault, so the reference is that uncertain.", "r2SCAN": -0.166, "PBEsol": -0.17, "RPBE": -0.143}, {"member": "Si on a site of Sc", "note": "The two farthest sites differ by 0.093 eV, or 9% of the largest energy near the fault, so the reference is that uncertain.", "r2SCAN": -0.273, "PBEsol": -0.255, "RPBE": -0.247}, {"member": "Ni on a site of Sc", "note": "The two farthest sites differ by 0.066 eV, or 12% of the largest energy near the fault, so the reference is that uncertain. The guest lies 0.78 Å off its site at the reference, and not every direction was tried at each site. ", "r2SCAN": -0.065, "PBEsol": -0.092, "RPBE": -0.073}, {"member": "Cu on a site of Sc", "note": "The two farthest sites differ by 0.080 eV, or 11% of the largest energy near the fault, so the reference is that uncertain. The guest lies 0.49 Å off its site at the reference, and not every direction was tried at each site. ", "r2SCAN": -0.136, "PBEsol": -0.143, "RPBE": -0.136}, {"member": "Ga on a site of Sc", "note": "The two farthest sites differ by 0.038 eV, or 5% of the largest energy near the fault, so the reference is that uncertain.", "r2SCAN": -0.187, "PBEsol": -0.188, "RPBE": -0.173}, {"member": "Ge on a site of Sc", "note": "The two farthest sites differ by 0.092 eV, or 9% of the largest energy near the fault, so the reference is that uncertain.", "r2SCAN": -0.348, "PBEsol": -0.325, "RPBE": -0.317}, {"member": "Nb on a site of Sc", "note": "The two farthest sites differ by 0.038 eV, or 9% of the largest energy near the fault, so the reference is that uncertain.", "r2SCAN": -0.08, "PBEsol": -0.093, "RPBE": -0.084}, {"member": "Mo on a site of Sc", "note": "The two farthest sites differ by 0.058 eV, or 7% of the largest energy near the fault, so the reference is that uncertain.", "r2SCAN": -0.162, "PBEsol": -0.173, "RPBE": -0.163}, {"member": "Ru on a site of Sc", "note": "The two farthest sites differ by 0.129 eV, or 13% of the largest energy near the fault, so the reference is that uncertain. The guest lies 0.48 Å off its site at the reference, and not every direction was tried at each site. ", "r2SCAN": -0.107, "PBEsol": -0.142, "RPBE": -0.124}, {"member": "Pd on a site of Sc", "note": "The two farthest sites differ by 0.080 eV, or 11% of the largest energy near the fault, so the reference is that uncertain. The guest lies 0.62 Å off its site at the reference, and not every direction was tried at each site. ", "r2SCAN": -0.107, "PBEsol": -0.132, "RPBE": -0.113}, {"member": "Ta on a site of Sc", "note": "The two farthest sites differ by 0.046 eV, or 9% of the largest energy near the fault, so the reference is that uncertain.", "r2SCAN": -0.08, "PBEsol": -0.093, "RPBE": -0.083}, {"member": "W on a site of Sc", "note": "The two farthest sites differ by 0.069 eV, or 8% of the largest energy near the fault, so the reference is that uncertain.", "r2SCAN": -0.17, "PBEsol": -0.181, "RPBE": -0.17}], "agreement": {"margin": 0.01, "all methods": {"on_each_member's_sign": {"agree": 14, "disagree": 0}, "on_each_pair's_order": {"agree": 77, "disagree": 0, "too_close_to_tell": 14}}, "PBEsol against r2SCAN": {"on_each_member's_sign": {"agree": 14, "disagree": 0}, "on_each_pair's_order": {"agree": 79, "disagree": 0, "too_close_to_tell": 12}, "mean_difference": -0.0104, "mean_absolute_difference_as_percent_of_the_mean_size": 10.9, "mean_absolute_difference_in_changes_between_members_as_percent_of_their_mean_size": 17.4}, "RPBE against r2SCAN": {"on_each_member's_sign": {"agree": 14, "disagree": 0}, "on_each_pair's_order": {"agree": 80, "disagree": 0, "too_close_to_tell": 11}, "mean_difference": 0.00364, "mean_absolute_difference_as_percent_of_the_mean_size": 6.7, "mean_absolute_difference_in_changes_between_members_as_percent_of_their_mean_size": 15.0}}}]}